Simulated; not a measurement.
{"title": "Native point defects in Ru2Al3", "crystal": {"formula": "Ru2Al3", "structure": "Os2Al3 type", "space group": "I4/mmm (139)", "r²SCAN conventional cell's edges in Å, and its angles": [3.077, 3.077, 14.286, 90.0, 90.0, 90.0]}, "method": "Plane-wave PAW DFT in our DFT code, in a periodic cell of 125 sites, at the perfect crystal's lattice at 0 K, with no spin–orbit coupling or zero-point energy. The learned potential PET-MAD proposed the starting structures, and gives none of the values. Structures and vibrations are r²SCAN's, without spin, with 0.25 eV of Gaussian smearing and k-points about 0.24 Å⁻¹ apart. Energies are single points on an interpolated mesh that is three times as fine, extrapolated from 0.15 eV of smearing to none, each with a search for lower electronic and magnetic states at 0.41 Å⁻¹. PBEsol and RPBE take those structures, scaled to their own volumes of the crystal. The smooth cutoff's middle is 450 eV in r²SCAN and 360 eV in the others. Each energy is corrected to zero pressure, by r²SCAN's stress and bulk modulus. The vibrations of 3 higher forms were run separately, in 10 minutes on an H100, and aren't among its listed runs.", "lab_check": "This method missed its lab check. The main method differed from the measured values of 12 energies of vacancies' formation and migration by 12% on average; 5 elements' activation energies of self-diffusion by 3% on average; 5 elements' diffusion coefficients at high temperatures by a factor of 6.9 on average (all too low); 7 tracers' activation energies in compounds by 27% on average (5 too high); and 4 tracers' diffusion coefficients in compounds by a factor of 110 on average (all too low). Those are in Al, Co, Cu, Mo, MoSi2, Ni2Si, Ni3Al, NiAl, TiAl and W, and we found no firm value for Ru, Rh or Ir. Only the compounds' tracers were outside our limits. Compounds were taken as exactly stoichiometric, though a slight excess of one element can move their energies by more than these misses.", "our_tests": "In r²SCAN, in five or six crystals of high symmetry, cells of over twice the size moved 24 single defects' formation energies by 2% on average (0.13 eV at most), and 10 vacancies' barriers by 2% (0.08 eV). One of those cells' 9 searches for an interstitial missed its lowest form, by 0.2 eV. Denser k-points moved such energies by under 1% on average, and prefactors by up to threefold. A second search, on another potential, repeated 20 of 20 defects' barriers, and VASP's single points differed on 13 by under 1% on average (0.04 eV at most). A search can still miss a lower form or route. ", "about": "Defects are dilute and in equilibrium, which a real film may be far from at 400 °C or less. All methods take their entropies from r²SCAN's classical harmonic vibrations, with any under 1.0 THz raised to that, and with an even thermal expansion to first order. Electrons' and spins' entropies are left out. A compound's formation energies are effective ones: the slope of the Arrhenius plot of a defect's number at 300 °C, at a fixed composition, which is about zero for the defect that holds an excess. An excess of either element is held in solution, though a real crystal may shed it as another phase. Lengths are in Å, volumes in Å³, charges in e and moments in μB. Bader charges are rough, and are left out where the program found their basins unstable.", "search": "Each unlike site's vacancy or antisite was shaken, and an extra atom was tried in the holes and as dumbbells. DFT relaxed the lowest few of each. A compound's vacancy may fall lower by taking in an atom of the other element, which isn't sought here.", "supercell": [[-7.6927, -7.6927, -7.143], [-7.6927, 7.6927, -7.143], [7.6927, -7.6927, -7.143]], "perfect crystal, in r²SCAN": {"Al": {"mean Bader charge": 1.98, "mean Bader volume": 5.53}, "Ru": {"mean Bader charge": -2.96, "mean Bader volume": 25.5}}, "sets of far-apart defects that keep the composition, eV": {"the vacancies of one formula unit": {"r²SCAN": 11.22, "PBEsol": 10.76, "RPBE": 9.77}, "one antisite of each kind": {"r²SCAN": 3.69, "PBEsol": 3.68, "RPBE": 3.54}, "Ru's vacancy and interstitial": {"r²SCAN": 8.48, "PBEsol": 8.15, "RPBE": 7.59}, "Al's vacancy and interstitial": {"r²SCAN": 7.63, "PBEsol": 7.37, "RPBE": 6.84}}, "defects": [{"defect": "Al vacancy", "stoichiometric": {"effective formation energy, eV": {"r²SCAN": 2.33, "PBEsol": 2.23, "RPBE": 2.01}, "log10 of its share of the sites at 400 °C": {"r²SCAN": -16.8, "PBEsol": -16.2, "RPBE": -14.5}}, "0.2 at.% more Al": {"effective formation energy, eV": {"r²SCAN": 3.08, "PBEsol": 2.97, "RPBE": 2.72}, "log10 of its share of the sites at 400 °C": {"r²SCAN": -21.4, "PBEsol": -20.5, "RPBE": -18.6}}, "0.2 at.% more Ru": {"effective formation energy, eV": {"r²SCAN": 1.57, "PBEsol": 1.5, "RPBE": 1.29}, "log10 of its share of the sites at 400 °C": {"r²SCAN": -12.2, "PBEsol": -11.9, "RPBE": -10.4}}, "r²SCAN relaxation volume": -6.2, "in r²SCAN": {"parts": [{"part": "Al vacancy", "site's multiplicity and symmetry": "4, 4mm", "neighbours": {"Ru": "4 at 2.48, 1 at 3.06", "Al": "4 at 2.57, 1 at 2.75, 4 at 3.07"}, "neighbours in the perfect cell": {"Ru": "4 at 2.51, 1 at 2.86", "Al": "4 at 2.70, 1 at 2.77, 4 at 3.08"}, "neighbours' mean Bader charges": {"Ru": -2.62, "Al": 1.92}}]}, "structure": {"elements, in order": "Al74Ru50", "positions": [[-3.0773, -9.2311, -14.3074], [-3.0771, -9.2313, -11.5066], [-6.1367, -6.1715, -14.299], [-6.1198, -6.1884, -17.0641], [-6.1698, -6.1383, -11.514], [-4.6464, -7.6619, -7.1587], [-4.6229, -7.6855, -9.9327], [-12.2151, -0.0934, -11.463], [-3.0771, -6.1482, -14.2798], [-3.077, -6.1618, -17.037], [-3.0771, -6.1476, -11.5157], [-1.5078, -7.662, -7.1587], [-1.5314, -7.6855, -9.9327], [-9.3246, -0.0934, -11.4627], [1.5237, -7.6937, -7.1382], [1.5418, -7.6924, -9.9165], [-6.1608, -0.006, -11.5127], [4.6157, -7.6916, -7.1435], [4.6157, -7.6936, -9.9135], [-3.077, 0.0, -11.52], [-9.2005, -3.1079, -14.3018], [-9.224, -3.0844, -17.0757], [-9.3246, -2.9838, -11.463], [-7.7101, -4.598, -7.156], [-7.727, -4.5811, -9.9211], [0.0158, -12.3239, -11.514], [-6.1689, -3.0761, -14.2812], [-6.1508, -3.0774, -17.0595], [-6.1608, -3.071, -11.5127], [-4.6146, -4.6304, -7.1381], [-4.6159, -4.6123, -9.9165], [-4.6095, -4.6223, -4.3696], [-3.0769, -3.078, -14.2865], [-3.077, -3.076, -17.0565], [-3.077, -3.077, -11.52], [-1.5395, -4.6305, -7.1381], [-1.5382, -4.6125, -9.9164], [-1.5445, -4.6225, -4.3695], [1.5559, -4.5983, -7.1559], [1.5728, -4.5813, -9.9211], [1.5228, -4.6314, -4.371], [4.6157, -4.6217, -7.1368], [4.6156, -4.6081, -9.894], [4.6156, -4.6222, -4.3728], [-7.6865, -1.5386, -7.1367], [-7.7, -1.5384, -9.8941], [0.0066, -9.2313, -11.5157], [-4.6165, -1.5385, -7.1435], [-4.6145, -1.5385, -9.9135], [-4.6154, -1.5385, -4.377], [-1.5374, -1.5385, -7.1435], [-1.5395, -1.5385, -9.9135], [-1.5385, -1.5385, -4.377], [1.5324, -1.5386, -7.1367], [1.546, -1.5386, -9.8941], [1.5319, -1.5386, -4.3727], [-7.7101, 1.5211, -7.1559], [-7.727, 1.5041, -9.9211], [0.0157, -6.1386, -11.514], [-4.6147, 1.5533, -7.1381], [-4.616, 1.5353, -9.9165], [-4.6096, 1.5453, -4.3696], [-1.5394, 1.5534, -7.1381], [-1.5381, 1.5354, -9.9164], [-1.5445, 1.5454, -4.3696], [0.0149, -0.0009, 0.0049], [-0.0031, 0.0005, -2.7734], [0.0068, -0.0059, -11.5126], [-7.6779, 4.6165, -7.1381], [-7.6959, 4.6152, -9.9164], [0.0068, -3.0712, -11.5126], [-4.6465, 4.5848, -7.1587], [-4.6229, 4.6083, -9.9327], [-4.5223, 4.7089, -4.3199], [-10.7699, -1.5386, -12.9738], [-3.0771, -9.2313, -8.7072], [-6.137, -6.1712, -19.8954], [-6.1657, -6.1424, -8.6664], [-4.6218, -7.6866, -12.7605], [-4.5874, -7.721, -15.7947], [-10.7698, 1.5105, -12.7596], [-3.0771, -6.152, -8.6633], [-1.5324, -7.6866, -12.7605], [-9.2593, -0.0284, -8.6514], [1.5426, -7.6869, -12.7756], [-6.1499, 0.0002, -8.6574], [-3.077, 0.0045, -5.631], [-3.077, -0.0002, -8.6529], [-1.5324, -10.7759, -12.7607], [-9.2597, -3.0485, -8.6517], [-7.7098, -4.5984, -12.7523], [-7.6811, -4.6271, -15.8094], [1.5427, -10.7756, -12.7756], [-6.1499, -3.0772, -8.6574], [-4.6214, -4.6116, -12.7757], [-4.6157, -4.6114, -15.8004], [-3.0769, -3.0815, -5.631], [-3.077, -3.0768, -8.6529], [-1.5326, -4.6117, -12.7757], [-9.231, 3.0812, -8.6574], [1.5557, -4.5985, -12.7523], [-6.1657, 3.0654, -8.6664], [-3.0771, 3.105, -5.6168], [-3.0771, 3.0749, -8.6633], [-7.7205, -1.5385, -12.7599], [0.0022, -9.2313, -8.6634], [-4.6199, -1.5385, -12.7741], [3.0774, -9.2312, -8.6529], [-1.534, -1.5385, -12.7741], [-1.5387, -1.5384, -1.5099], [1.5664, -1.5386, -12.7598], [1.5364, -1.5386, -1.5203], [-7.7099, 1.5213, -12.7522], [0.0115, -6.1427, -8.6664], [-4.6215, 1.5345, -12.7756], [3.0769, -6.1583, -8.6574], [-1.5326, 1.5346, -12.7756], [-1.5383, 1.5345, -1.5144], [-0.0039, 0.006, -5.6326], [-0.0041, 0.0003, -8.6574], [-0.004, -3.083, -5.6325], [-0.0042, -3.0773, -8.6573], [3.0709, -3.0833, -5.6176], [3.1052, -3.0489, -8.6514]]}}, {"defect": "Al vacancy", "stoichiometric": {"effective formation energy, eV": {"r²SCAN": 3.71, "PBEsol": 3.66, "RPBE": 3.28}, "log10 of its share of the sites at 400 °C": {"r²SCAN": -26.9, "PBEsol": -26.7, "RPBE": -23.8}}, "0.2 at.% more Al": {"effective formation energy, eV": {"r²SCAN": 4.46, "PBEsol": 4.39, "RPBE": 3.99}, "log10 of its share of the sites at 400 °C": {"r²SCAN": -31.5, "PBEsol": -31.0, "RPBE": -28.0}}, "0.2 at.% more Ru": {"effective formation energy, eV": {"r²SCAN": 2.95, "PBEsol": 2.92, "RPBE": 2.56}, "log10 of its share of the sites at 400 °C": {"r²SCAN": -22.4, "PBEsol": -22.4, "RPBE": -19.7}}, "r²SCAN relaxation volume": -3.0, "in r²SCAN": {"parts": [{"part": "Al vacancy", "site's multiplicity and symmetry": "2, 4/mmm", "neighbours": {"Ru": "8 at 2.64", "Al": "2 at 2.65, 4 at 3.09"}, "neighbours in the perfect cell": {"Ru": "8 at 2.65", "Al": "2 at 2.77, 4 at 3.08"}, "neighbours' mean Bader charges": {"Ru": -2.7, "Al": 1.91}}]}}, {"defect": "Ru vacancy", "stoichiometric": {"effective formation energy, eV": {"r²SCAN": 2.11, "PBEsol": 2.03, "RPBE": 1.87}, "log10 of its share of the sites at 400 °C": {"r²SCAN": -15.3, "PBEsol": -14.4, "RPBE": -13.3}}, "0.2 at.% more Al": {"effective formation energy, eV": {"r²SCAN": 0.98, "PBEsol": 0.93, "RPBE": 0.81}, "log10 of its share of the sites at 400 °C": {"r²SCAN": -8.4, "PBEsol": -7.9, "RPBE": -7.1}}, "0.2 at.% more Ru": {"effective formation energy, eV": {"r²SCAN": 3.25, "PBEsol": 3.13, "RPBE": 2.95}, "log10 of its share of the sites at 400 °C": {"r²SCAN": -22.1, "PBEsol": -20.8, "RPBE": -19.5}}, "r²SCAN relaxation volume": -1.3, "in r²SCAN": {"parts": [{"part": "Ru vacancy", "neighbours": {"Al": "4 at 2.40, 4 at 2.72, 1 at 3.01", "Ru": "1 at 3.01, 4 at 3.06"}, "neighbours in the perfect cell": {"Al": "4 at 2.51, 4 at 2.65, 1 at 2.86", "Ru": "1 at 3.02, 4 at 3.08"}, "neighbours' mean Bader charges": {"Al": 1.77, "Ru": -3.16}}]}, "structure": {"elements, in order": "Al75Ru49", "positions": [[-3.0771, -9.2311, -14.2231], [-3.077, -9.2313, -16.9049], [-3.0772, -9.2311, -11.4949], [-6.1637, -6.1448, -14.2755], [-6.1206, -6.1879, -17.0709], [-6.1731, -6.1353, -11.5067], [-4.6535, -7.655, -7.1829], [-4.6297, -7.6787, -9.9229], [-12.2418, -0.0664, -11.579], [-3.0771, -6.1422, -14.2666], [-3.0771, -6.1939, -17.0529], [-3.0771, -6.1449, -11.5043], [-1.501, -7.6551, -7.1829], [-1.5247, -7.6789, -9.9229], [-9.2977, -0.0664, -11.5791], [1.5419, -7.6712, -7.1534], [1.5471, -7.6905, -9.9173], [-6.1637, -0.0124, -11.5148], [4.6156, -7.6806, -7.1471], [4.6156, -7.6916, -9.9103], [-3.0771, -0.0057, -11.519], [-9.1936, -3.1147, -14.326], [-9.2175, -3.0909, -17.0659], [-9.2977, -3.0107, -11.579], [-7.6834, -4.6249, -7.1323], [-7.7264, -4.5819, -9.9277], [0.0187, -12.3271, -11.5066], [-6.1508, -3.0986, -14.2964], [-6.1456, -3.0793, -17.0603], [-6.1637, -3.0647, -11.5148], [-4.6372, -4.6124, -7.1533], [-4.6178, -4.6071, -9.9172], [-4.6032, -4.6252, -4.3717], [-3.0771, -3.0892, -14.2901], [-3.0771, -3.0782, -17.0534], [-3.0771, -3.0714, -11.5191], [-1.517, -4.6124, -7.1534], [-1.5364, -4.6071, -9.9172], [-1.551, -4.6252, -4.3717], [1.5291, -4.6249, -7.1324], [1.5721, -4.5819, -9.9278], [1.5196, -4.6344, -4.3637], [4.6156, -4.6276, -7.1236], [4.6156, -4.576, -9.9098], [4.6155, -4.6249, -4.3612], [-7.6806, -1.5385, -7.1236], [-7.7323, -1.5386, -9.9099], [0.0093, -9.2312, -11.5041], [-4.6277, -1.5385, -7.1471], [-4.6167, -1.5386, -9.9104], [-4.6099, -1.5385, -4.376], [-1.5266, -1.5385, -7.1471], [-1.5376, -1.5385, -9.9103], [-1.5444, -1.5385, -4.376], [1.5263, -1.5385, -7.1236], [1.5781, -1.5385, -9.9098], [1.5291, -1.5385, -4.3612], [-7.6832, 1.5479, -7.1323], [-7.7264, 1.5049, -9.9278], [0.0188, -6.1353, -11.5066], [-4.6372, 1.5353, -7.1534], [-4.6179, 1.53, -9.9173], [-4.6032, 1.5481, -4.3717], [-1.517, 1.5353, -7.1534], [-1.5365, 1.53, -9.9173], [-1.551, 1.5481, -4.3718], [-0.0034, 0.0215, -0.0103], [-0.0087, 0.0023, -2.7741], [0.0094, -0.0124, -11.5147], [-7.696, 4.5942, -7.1533], [-7.7014, 4.6134, -9.9172], [0.0094, -3.0647, -11.5148], [-4.6536, 4.578, -7.1828], [-4.6296, 4.6018, -9.9229], [-4.5491, 4.682, -4.436], [-3.0773, -9.2313, -8.6426], [-6.134, -6.1744, -19.9118], [-6.1709, -6.1374, -8.6763], [-4.6203, -7.6882, -12.7413], [-4.6162, -7.6923, -15.7406], [-10.7698, 1.5258, -12.8017], [-3.0771, -6.1578, -8.651], [-1.5341, -7.6882, -12.7413], [-9.2307, 0.0005, -8.5976], [1.5444, -7.6882, -12.7661], [-6.1662, -0.0056, -8.6658], [-3.0771, 0.0007, -5.6371], [-3.0772, -0.0009, -8.6518], [-1.5342, -10.7742, -12.7413], [-9.2308, -3.0775, -8.5976], [-7.7129, -4.5954, -12.769], [-7.6761, -4.6322, -15.8194], [1.5443, -10.7742, -12.7661], [-6.1661, -3.0715, -8.6658], [-4.62, -4.6099, -12.7661], [-4.61, -4.6277, -15.8088], [-3.0771, -3.0778, -5.6371], [-3.0771, -3.0763, -8.6518], [-1.5341, -4.6099, -12.7661], [-9.2369, 3.065, -8.6657], [1.5588, -4.5954, -12.7688], [-6.1709, 3.0604, -8.6763], [-3.077, 3.0898, -5.6587], [-3.0772, 3.0808, -8.651], [-7.7054, -1.5386, -12.8017], [-0.0036, -9.2312, -8.6512], [-4.6162, -1.5386, -12.7801], [3.078, -9.2313, -8.6518], [-1.538, -1.5386, -12.7801], [-1.5396, -1.5385, -1.5088], [1.5512, -1.5385, -12.8016], [1.542, -1.5385, -1.5081], [-7.7129, 1.5183, -12.769], [0.0166, -6.1375, -8.6763], [-4.6201, 1.5328, -12.7661], [3.0826, -6.1421, -8.6657], [-1.5342, 1.5328, -12.766], [-1.5442, 1.5506, -1.5226], [-0.0059, 0.0045, -5.6231], [0.0118, -0.0056, -8.6658], [-0.0059, -3.0815, -5.6231], [0.0119, -3.0715, -8.6658], [3.0725, -3.0815, -5.5983], [3.0766, -3.0775, -8.5977]]}}, {"defect": "Al on Ru's site", "stoichiometric": {"effective formation energy, eV": {"r²SCAN": 1.88, "PBEsol": 1.84, "RPBE": 1.77}, "log10 of its share of the sites at 400 °C": {"r²SCAN": -14.2, "PBEsol": -13.5, "RPBE": -13.1}}, "0.2 at.% more Al": {"effective formation energy, eV": {"r²SCAN": 0.0, "PBEsol": 0.0, "RPBE": 0.0}, "log10 of its share of the sites at 400 °C": {"r²SCAN": -2.7, "PBEsol": -2.7, "RPBE": -2.7}}, "0.2 at.% more Ru": {"effective formation energy, eV": {"r²SCAN": 3.77, "PBEsol": 3.68, "RPBE": 3.57}, "log10 of its share of the sites at 400 °C": {"r²SCAN": -25.6, "PBEsol": -24.2, "RPBE": -23.4}}, "r²SCAN relaxation volume": 4.1, "in r²SCAN": {"parts": [{"part": "Al on Ru's site", "neighbours": {"Al": "4 at 2.67, 4 at 2.72, 1 at 3.10", "Ru": "1 at 2.70, 4 at 3.01"}}]}, "structure": {"elements, in order": "Al76Ru49", "positions": [[-3.077, -9.2312, -14.2724], [-3.077, -9.2312, -16.9642], [-3.0771, -9.2312, -11.5596], [-6.1573, -6.1511, -14.2816], [-6.1634, -6.1449, -17.0506], [-6.1498, -6.1586, -11.5103], [-4.7207, -7.5876, -7.1999], [-4.6007, -7.7077, -9.9068], [-12.3476, 0.0396, -11.4566], [-3.0771, -6.1441, -14.2776], [-3.0771, -6.1542, -17.0399], [-3.0771, -6.1523, -11.514], [-1.4334, -7.5875, -7.1999], [-1.5535, -7.7076, -9.9068], [-9.1918, 0.0396, -11.4566], [1.5395, -7.6817, -7.1512], [1.548, -7.6957, -9.9235], [-6.1618, -0.0112, -11.5197], [4.6156, -7.6826, -7.1484], [4.6156, -7.6927, -9.9128], [-3.0772, -0.0071, -11.524], [-9.1261, -3.1822, -14.3429], [-9.2463, -3.062, -17.0499], [-9.1917, -3.1166, -11.4565], [-7.6896, -4.6188, -7.1385], [-7.6835, -4.6249, -9.9075], [-0.0044, -12.3039, -11.5103], [-6.1532, -3.0881, -14.2942], [-6.1448, -3.074, -17.0665], [-6.1618, -3.066, -11.5196], [-4.6267, -4.6146, -7.1513], [-4.6126, -4.6063, -9.9235], [-4.6044, -4.6232, -4.3767], [-3.0771, -3.0872, -14.2914], [-3.0771, -3.077, -17.0558], [-3.0771, -3.0701, -11.5241], [-1.5276, -4.6145, -7.1513], [-1.5416, -4.6063, -9.9235], [-1.5498, -4.6232, -4.3766], [1.5354, -4.6186, -7.1386], [1.5294, -4.6248, -9.9076], [1.5429, -4.6112, -4.3673], [4.6157, -4.6256, -7.1346], [4.6157, -4.6156, -9.897], [4.6156, -4.6175, -4.3709], [-7.6826, -1.5385, -7.1346], [-7.6927, -1.5385, -9.897], [0.002, -9.2312, -11.514], [-4.6258, -1.5385, -7.1484], [-4.6157, -1.5386, -9.9128], [-4.6086, -1.5385, -4.3811], [-1.5285, -1.5385, -7.1484], [-1.5386, -1.5385, -9.9128], [-1.5457, -1.5385, -4.3811], [1.5284, -1.5386, -7.1346], [1.5385, -1.5385, -9.8971], [1.5366, -1.5386, -4.371], [-7.6895, 1.5417, -7.1386], [-7.6834, 1.5479, -9.9076], [-0.0043, -6.1584, -11.5104], [-4.6266, 1.5376, -7.1512], [-4.6127, 1.5292, -9.9235], [-4.6044, 1.5463, -4.3767], [-1.5276, 1.5376, -7.1512], [-1.5417, 1.5292, -9.9235], [-1.5498, 1.5462, -4.3767], [-0.0011, 0.011, -0.0082], [-0.0094, -0.003, -2.7805], [0.0076, -0.0112, -11.5196], [-7.6937, 4.6047, -7.1512], [-7.7021, 4.6187, -9.9235], [0.0076, -3.0659, -11.5196], [-4.7207, 4.5107, -7.1999], [-4.6006, 4.6307, -9.9068], [-4.655, 4.5763, -4.3135], [-10.7696, -1.5386, -12.926], [-3.0771, -9.2312, -8.4812], [-6.1513, -6.1571, -19.9142], [-6.1639, -6.1445, -8.6825], [-4.6153, -7.6931, -12.7707], [-4.6197, -7.6887, -15.7918], [-10.7698, 1.4651, -12.7753], [-3.0771, -6.1543, -8.6512], [-1.5388, -7.693, -12.7707], [-9.2272, 0.004, -8.6489], [1.543, -7.6889, -12.7688], [-6.156, -0.0006, -8.6598], [-3.0771, 0.0096, -5.6425], [-3.0772, 0.0002, -8.6537], [-1.5389, -10.7694, -12.7706], [-9.2272, -3.081, -8.6488], [-7.6956, -4.6127, -12.7712], [-7.683, -4.6253, -15.8256], [1.5429, -10.7735, -12.7686], [-6.1559, -3.0765, -8.6597], [-4.6193, -4.6113, -12.7687], [-4.615, -4.6174, -15.8027], [-3.0771, -3.0865, -5.6425], [-3.0771, -3.0773, -8.6537], [-1.5348, -4.6112, -12.7687], [-9.2319, 3.0753, -8.6598], [1.5415, -4.6125, -12.7713], [-6.1639, 3.0675, -8.6825], [-3.0771, 3.1509, -5.6322], [-3.0771, 3.0773, -8.6512], [-7.7664, -1.5385, -12.7752], [-0.0001, -9.2312, -8.6511], [-4.6252, -1.5386, -12.7855], [3.0769, -9.2312, -8.6537], [-1.5291, -1.5385, -12.7854], [-1.5384, -1.5385, -1.5107], [1.6121, -1.5384, -12.7751], [1.5386, -1.5385, -1.5081], [-7.6955, 1.5357, -12.7712], [0.0098, -6.1443, -8.6826], [-4.6194, 1.5342, -12.7687], [3.0777, -6.1523, -8.6597], [-1.5349, 1.5341, -12.7686], [-1.5391, 1.5403, -1.5166], [-0.0045, 0.0037, -5.6257], [0.0017, -0.0006, -8.6598], [-0.0045, -3.0808, -5.6257], [0.0017, -3.0764, -8.6598], [3.0775, -3.0767, -5.6277], [3.0731, -3.0809, -8.6489]]}}, {"defect": "Ru on Al's site", "stoichiometric": {"effective formation energy, eV": {"r²SCAN": 2.02, "PBEsol": 1.84, "RPBE": 1.8}, "log10 of its share of the sites at 400 °C": {"r²SCAN": -14.4, "PBEsol": -13.4, "RPBE": -13.0}}, "0.2 at.% more Al": {"effective formation energy, eV": {"r²SCAN": 3.9, "PBEsol": 3.68, "RPBE": 3.57}, "log10 of its share of the sites at 400 °C": {"r²SCAN": -25.9, "PBEsol": -24.2, "RPBE": -23.4}}, "0.2 at.% more Ru": {"effective formation energy, eV": {"r²SCAN": 0.13, "PBEsol": 0.0, "RPBE": 0.0}, "log10 of its share of the sites at 400 °C": {"r²SCAN": -3.0, "PBEsol": -2.7, "RPBE": -2.7}}, "r²SCAN relaxation volume": 1.1, "in r²SCAN": {"parts": [{"part": "Ru on Al's site", "site's multiplicity and symmetry": "4, 4mm", "neighbours": {"Al": "4 at 2.60, 1 at 2.96, 4 at 3.04", "Ru": "4 at 2.61, 1 at 2.87"}, "Bader charge": -1.27, "Bader volume": 19.3, "moment": 1.05}]}}, {"defect": "Ru on Al's site", "stoichiometric": {"effective formation energy, eV": {"r²SCAN": 1.81, "PBEsol": 1.86, "RPBE": 1.77}, "log10 of its share of the sites at 400 °C": {"r²SCAN": -14.5, "PBEsol": -15.2, "RPBE": -14.4}}, "0.2 at.% more Al": {"effective formation energy, eV": {"r²SCAN": 3.69, "PBEsol": 3.7, "RPBE": 3.54}, "log10 of its share of the sites at 400 °C": {"r²SCAN": -25.9, "PBEsol": -26.0, "RPBE": -24.8}}, "0.2 at.% more Ru": {"effective formation energy, eV": {"r²SCAN": -0.08, "PBEsol": 0.02, "RPBE": -0.02}, "log10 of its share of the sites at 400 °C": {"r²SCAN": -3.0, "PBEsol": -4.5, "RPBE": -4.2}}, "r²SCAN relaxation volume": 2.1, "in r²SCAN": {"parts": [{"part": "Ru on Al's site", "site's multiplicity and symmetry": "2, 4/mmm", "neighbours": {"Ru": "8 at 2.65", "Al": "2 at 2.77, 4 at 3.07"}, "Bader charge": -0.04, "Bader volume": 14.7, "moment": 1.49}]}, "structure": {"elements, in order": "Al74Ru51", "positions": [[-3.0771, -9.2312, -17.0557], [-3.0771, -9.2313, -11.5165], [-6.1529, -6.1555, -14.286], [-6.1626, -6.1457, -17.0633], [-6.1626, -6.1458, -11.5088], [-4.6124, -7.6961, -7.1432], [-4.6234, -7.685, -9.9132], [-12.3162, 0.0077, -11.516], [-3.0769, -6.1623, -14.2859], [-3.0771, -6.1464, -17.0688], [-3.0772, -6.1464, -11.5032], [-1.5418, -7.696, -7.1431], [-1.5308, -7.685, -9.9132], [-9.2235, 0.0077, -11.516], [1.5452, -7.6951, -7.1431], [1.5418, -7.6896, -9.9079], [-6.151, 0.0029, -11.5211], [4.6156, -7.6915, -7.1431], [4.6156, -7.6917, -9.9136], [-3.0771, 0.0008, -11.5153], [-9.2346, -3.0737, -14.2861], [-9.2236, -3.0848, -17.0561], [-9.2236, -3.0848, -11.516], [-7.6941, -4.6143, -7.1431], [-7.6844, -4.624, -9.9203], [0.0083, -12.3166, -11.5089], [-6.1474, -3.0747, -14.286], [-6.1509, -3.0802, -17.0508], [-6.151, -3.0801, -11.5211], [-4.6133, -4.609, -7.1431], [-4.6187, -4.6125, -9.908], [-4.6186, -4.6125, -4.3782], [-3.077, -3.0783, -14.286], [-3.0771, -3.0781, -17.0566], [-3.0771, -3.078, -11.5153], [-1.5409, -4.609, -7.143], [-1.5355, -4.6125, -9.9079], [-1.5356, -4.6126, -4.3782], [1.5399, -4.6143, -7.143], [1.5303, -4.6239, -9.9202], [1.5302, -4.6239, -4.3658], [4.6156, -4.6074, -7.1429], [4.6155, -4.6234, -9.9259], [4.6156, -4.6235, -4.3602], [-7.701, -1.5387, -7.1429], [-7.6849, -1.5386, -9.9259], [0.0078, -9.2313, -11.5032], [-4.6168, -1.5386, -7.143], [-4.6165, -1.5386, -9.9136], [-4.6165, -1.5385, -4.3723], [-1.5373, -1.5386, -7.143], [-1.5376, -1.5386, -9.9135], [-1.5377, -1.5386, -4.3723], [1.5469, -1.5387, -7.1427], [1.5306, -1.5385, -9.9257], [1.5306, -1.5386, -4.36], [-7.694, 1.5372, -7.143], [-7.6843, 1.5468, -9.9203], [0.0084, -6.1458, -11.5088], [-4.6133, 1.5318, -7.143], [-4.6187, 1.5353, -9.9079], [-4.6187, 1.5354, -4.3782], [-1.5409, 1.5319, -7.143], [-1.5354, 1.5353, -9.9079], [-1.5356, 1.5354, -4.3782], [-0.0067, -0.0024, -0.0001], [-0.0033, 0.0031, -2.7649], [-0.0031, 0.003, -11.5211], [-7.6995, 4.6179, -7.1431], [-7.696, 4.6124, -9.9079], [-0.0031, -3.0801, -11.5212], [-4.6124, 4.6189, -7.1432], [-4.6233, 4.6078, -9.9132], [-4.6234, 4.608, -4.3731], [-10.7698, -1.5385, -12.7635], [-3.0772, -9.2312, -8.666], [-6.1568, -6.1515, -19.9226], [-6.1568, -6.1515, -8.6496], [-4.6154, -7.693, -12.7679], [-4.6154, -7.693, -15.8041], [-10.7698, 1.5387, -12.771], [-3.0771, -6.154, -8.6583], [-1.5388, -7.6929, -12.7677], [-9.2316, -0.0004, -8.6612], [1.5315, -7.6924, -12.7703], [-6.1613, 0.0003, -8.6587], [-3.0771, -0.0004, -5.6287], [-3.0771, -0.0005, -8.6573], [-1.5388, -10.7696, -12.7678], [-9.2316, -3.0768, -8.6614], [-7.6901, -4.6182, -12.7796], [-7.6901, -4.6182, -15.7925], [1.5315, -10.7701, -12.7703], [-6.1612, -3.0775, -8.6588], [-4.616, -4.6227, -12.7702], [-4.6159, -4.6228, -15.8016], [-3.0771, -3.0767, -5.6286], [-3.0771, -3.0767, -8.6574], [-1.5382, -4.6227, -12.7702], [-9.2309, 3.0699, -8.6587], [1.5359, -4.6182, -12.7796], [-6.1568, 3.0744, -8.6496], [-3.0772, 3.0769, -5.628], [-3.0771, 3.0769, -8.6582], [-7.6925, -1.5386, -12.7709], [0.0002, -9.2313, -8.6582], [-4.6152, -1.5386, -12.7716], [3.0775, -9.2312, -8.6574], [-1.539, -1.5385, -12.7716], [-1.5391, -1.5385, -1.5144], [1.5383, -1.5385, -12.7711], [1.5382, -1.5386, -1.5155], [-7.69, 1.5411, -12.7795], [0.0026, -6.1516, -8.6495], [-4.616, 1.5455, -12.7702], [3.0767, -6.147, -8.6587], [-1.5382, 1.5455, -12.7702], [-1.5383, 1.5457, -1.5157], [0.007, 0.0003, -5.6272], [0.0071, 0.0003, -8.6587], [0.0069, -3.0775, -5.6272], [0.0071, -3.0774, -8.6586], [3.0773, -3.0769, -5.6247], [3.0774, -3.0766, -8.6611], [-3.0771, -9.2309, -14.2863]]}}, {"defect": "Al interstitial", "stoichiometric": {"effective formation energy, eV": {"r²SCAN": 5.3, "PBEsol": 5.14, "RPBE": 4.83}, "log10 of its share of the sites at 400 °C": {"r²SCAN": -37.2, "PBEsol": -35.8, "RPBE": -33.5}}, "0.2 at.% more Al": {"effective formation energy, eV": {"r²SCAN": 4.55, "PBEsol": 4.4, "RPBE": 4.12}, "log10 of its share of the sites at 400 °C": {"r²SCAN": -32.6, "PBEsol": -31.5, "RPBE": -29.3}}, "0.2 at.% more Ru": {"effective formation energy, eV": {"r²SCAN": 6.06, "PBEsol": 5.87, "RPBE": 5.55}, "log10 of its share of the sites at 400 °C": {"r²SCAN": -41.7, "PBEsol": -40.1, "RPBE": -37.6}}, "r²SCAN relaxation volume": 23.7, "in r²SCAN": {"parts": [{"part": "Al interstitial", "neighbours": {"Al": "1 at 2.25, 1 at 2.38", "Ru": "4 at 2.31"}}], "dumbbell": "Al and Al share Al's site, 2.25 Å apart along about ⟨010⟩.", "other atoms far off any site, with that distance": [["Al", 1.12]]}, "structure": {"elements, in order": "Al76Ru50", "positions": [[-3.0628, -9.2315, -14.286], [-3.0763, -9.2393, -17.0584], [-3.0762, -9.2392, -11.5137], [-6.1474, -6.1695, -14.286], [-6.1353, -6.1721, -17.0622], [-6.1353, -6.1722, -11.5097], [-4.5951, -7.6929, -7.143], [-4.6348, -7.6932, -9.9361], [-12.3274, -0.0002, -11.4928], [-3.0627, -6.1541, -14.286], [-3.0763, -6.1463, -17.0583], [-3.0764, -6.1463, -11.5136], [-1.5398, -6.5636, -7.144], [-1.5385, -7.693, -9.8989], [-9.2313, -0.0004, -11.53], [1.518, -7.6931, -7.143], [1.5577, -7.6929, -9.936], [-6.135, 0.0, -11.4929], [4.6114, -7.6927, -7.1429], [4.6041, -7.6926, -9.8939], [-3.0886, 0.0001, -11.535], [-9.2314, -3.4989, -14.286], [-9.2313, -3.1301, -17.0835], [-9.2313, -3.1305, -11.4882], [-7.6941, -4.6169, -7.1429], [-7.6824, -4.6349, -9.8985], [0.0103, -12.3275, -11.5303], [-6.1517, -3.1153, -14.2859], [-6.127, -3.1139, -17.0782], [-6.1268, -3.1143, -11.4935], [-4.618, -4.5775, -7.143], [-4.6431, -4.5787, -9.9354], [-4.6429, -4.5788, -4.3506], [-3.0754, -3.0758, -14.286], [-3.0872, -3.058, -17.0417], [-3.0872, -3.0579, -11.5304], [-1.5383, -4.1884, -7.143], [-1.5385, -4.5624, -9.9406], [-1.5384, -4.5627, -4.3455], [1.5408, -4.5776, -7.143], [1.5657, -4.5789, -9.9354], [1.5655, -4.5792, -4.3507], [4.6171, -4.6169, -7.1429], [4.6053, -4.6349, -9.8985], [4.6053, -4.6347, -4.3873], [-7.7069, -1.5387, -7.143], [-7.6934, -1.5466, -9.9154], [-0.0008, -9.2391, -11.5136], [-4.6224, -1.523, -7.143], [-4.6345, -1.5203, -9.9195], [-4.6345, -1.5202, -4.3665], [-1.5386, -1.4752, -7.143], [-1.5385, -1.5165, -9.9351], [-1.5385, -1.5166, -4.3508], [1.5454, -1.523, -7.143], [1.5575, -1.5203, -9.9194], [1.5575, -1.5204, -4.3665], [-7.7069, 1.5387, -7.143], [-7.6936, 1.5462, -9.9153], [-0.0008, -6.1463, -11.5136], [-4.6224, 1.5232, -7.143], [-4.6344, 1.5205, -9.9193], [-4.6344, 1.5205, -4.3667], [-1.5385, 1.4769, -7.143], [-1.5385, 1.5169, -9.935], [-1.5385, 1.5168, -4.3509], [0.0043, 0.0, 0.0001], [0.0115, 0.0, -2.7509], [0.0116, 0.0001, -11.535], [-7.6942, 4.6168, -7.143], [-7.6824, 4.6347, -9.8987], [0.0103, -3.0578, -11.5304], [-4.618, 4.5775, -7.143], [-4.6426, 4.5789, -9.9351], [-4.6428, 4.5787, -4.3507], [-9.23, -1.1216, -14.285], [-3.1387, -9.2875, -8.7385], [-6.1388, -6.153, -19.9247], [-6.1388, -6.1531, -8.6472], [-4.6083, -7.6928, -12.7771], [-4.6083, -7.6927, -15.795], [-10.8323, 1.5945, -12.6893], [-3.14, -6.0978, -8.7403], [-1.5386, -7.6927, -12.7627], [-9.2312, -0.0002, -8.6663], [1.5313, -7.6927, -12.777], [-6.1614, -0.0001, -8.652], [-3.0851, 0.0001, -5.62], [-3.085, 0.0002, -8.6659], [-1.5385, -10.7806, -12.7665], [-9.2312, -3.0881, -8.6623], [-7.6682, -4.6594, -12.7425], [-7.6681, -4.6592, -15.8295], [1.5382, -10.7646, -12.7784], [-6.1544, -3.072, -8.6505], [-4.6152, -4.6207, -12.7785], [-4.6153, -4.6207, -15.7935], [-3.102, -3.0331, -5.5991], [-3.102, -3.0329, -8.6869], [-1.5385, -4.6048, -12.7666], [-9.2312, 3.0878, -8.6624], [1.5382, -4.6207, -12.7785], [-6.1545, 3.0719, -8.6506], [-3.1017, 3.0333, -5.5996], [-3.1017, 3.0334, -8.6864], [-7.63, -1.5955, -12.689], [0.0623, -9.2878, -8.7391], [-4.6309, -1.5397, -12.7816], [3.0618, -9.2324, -8.6473], [-1.5384, -1.5322, -12.7791], [-1.5385, -1.5324, -1.5068], [1.554, -1.5397, -12.7817], [1.554, -1.5398, -1.5042], [-7.6308, 1.5941, -12.6902], [0.0624, -6.0981, -8.7396], [-4.631, 1.5396, -12.7817], [3.0617, -6.1531, -8.6472], [-1.5385, 1.5324, -12.779], [-1.5385, 1.5322, -1.5067], [0.008, 0.0001, -5.62], [0.008, 0.0002, -8.6659], [0.025, -3.0331, -5.599], [0.025, -3.0329, -8.687], [3.0773, -3.0721, -5.6354], [3.0773, -3.0721, -8.6505], [-10.8318, -1.5953, -12.6899]]}}, {"defect": "Ru interstitial", "stoichiometric": {"effective formation energy, eV": {"r²SCAN": 6.37, "PBEsol": 6.12, "RPBE": 5.72}, "log10 of its share of the sites at 400 °C": {"r²SCAN": -44.8, "PBEsol": -43.1, "RPBE": -40.0}}, "0.2 at.% more Al": {"effective formation energy, eV": {"r²SCAN": 7.5, "PBEsol": 7.22, "RPBE": 6.78}, "log10 of its share of the sites at 400 °C": {"r²SCAN": -51.7, "PBEsol": -49.6, "RPBE": -46.3}}, "0.2 at.% more Ru": {"effective formation energy, eV": {"r²SCAN": 5.24, "PBEsol": 5.01, "RPBE": 4.64}, "log10 of its share of the sites at 400 °C": {"r²SCAN": -37.9, "PBEsol": -36.7, "RPBE": -33.9}}, "r²SCAN relaxation volume": 25.1, "in r²SCAN": {"parts": [{"part": "Ru interstitial", "neighbours": {"Al": "1 at 2.17, 2 at 2.21, 1 at 2.59, 1 at 2.74", "Ru": "1 at 2.33"}}], "other atoms far off any site, with that distance": [["Al", 0.63], ["Ru", 0.62]]}, "structure": {"elements, in order": "Al75Ru51", "positions": [[-3.0673, -9.2398, -14.288], [-3.0858, -9.2112, -17.0588], [-3.072, -9.2242, -11.5207], [-6.0188, -6.0048, -14.2335], [-6.179, -6.2217, -17.0197], [-6.1606, -6.1565, -11.488], [-4.5532, -7.6928, -7.205], [-4.6028, -7.6923, -9.9419], [-12.2932, -0.0007, -11.5704], [-3.0681, -6.1457, -14.2875], [-3.0864, -6.1747, -17.0585], [-3.0713, -6.1602, -11.5201], [-1.5363, -7.6928, -7.1455], [-1.5284, -7.6928, -9.9182], [-9.2213, 0.0, -11.5175], [1.5465, -7.6931, -7.1408], [1.5385, -7.6933, -9.9086], [-6.1412, 0.0004, -11.502], [4.6196, -7.6932, -7.1421], [4.6024, -7.6935, -9.9064], [-3.0379, 0.0019, -11.4764], [-9.2205, -3.0586, -14.2651], [-9.2305, -3.0542, -17.0617], [-9.2286, -3.0626, -11.4987], [-7.7149, -4.5952, -7.1744], [-7.6973, -4.605, -9.9262], [0.0487, -12.3342, -11.5387], [-6.1468, -3.0692, -14.2815], [-6.1624, -3.0793, -17.0594], [-6.1558, -3.0669, -11.5096], [-4.5889, -4.6023, -7.1583], [-4.6277, -4.6303, -9.9319], [-4.6167, -4.6268, -4.3453], [-3.0768, -3.074, -14.3112], [-3.087, -3.0814, -17.0676], [-3.1321, -3.1288, -11.6128], [-1.5288, -4.634, -7.1227], [-1.5359, -4.6361, -9.9184], [-1.5364, -4.6301, -4.3557], [1.5468, -4.6254, -7.1384], [1.5318, -4.6157, -9.9159], [1.536, -4.625, -4.3667], [4.6154, -4.6174, -7.1718], [4.6064, -4.6119, -9.9261], [4.5562, -4.5595, -4.479], [-7.689, -1.5426, -7.1451], [-7.6855, -1.5326, -9.9058], [0.0058, -9.2305, -11.5213], [-4.6315, -1.542, -7.1198], [-4.6207, -1.5564, -9.8909], [-4.6248, -1.54, -4.361], [-1.6361, -1.6431, -7.094], [-1.7647, -1.9427, -9.9075], [-1.5667, -1.5625, -4.3362], [1.6768, -1.6902, -7.091], [1.5096, -1.4722, -9.8773], [1.5315, -1.5354, -4.3446], [-7.6895, 1.5426, -7.1448], [-7.6861, 1.533, -9.9055], [0.0057, -6.1552, -11.5211], [-4.632, 1.5408, -7.1188], [-4.6226, 1.559, -9.8897], [-4.6241, 1.5385, -4.3608], [-1.6354, 1.6414, -7.0952], [-1.7854, 1.9579, -9.9121], [-1.5665, 1.562, -4.3363], [-0.0189, 0.0005, -0.1847], [-0.029, 0.0002, -2.8199], [0.3582, 0.0006, -12.0377], [-7.7155, 4.5963, -7.1734], [-7.698, 4.6053, -9.9256], [0.0508, -3.0558, -11.5402], [-4.5921, 4.6055, -7.1558], [-4.6288, 4.6315, -9.931], [-4.6168, 4.6264, -4.3443], [-10.7533, -1.5387, -12.7728], [-3.0704, -9.2266, -8.6736], [-6.0411, -6.0634, -20.0897], [-6.1557, -6.1558, -8.7086], [-4.6209, -7.6925, -12.7756], [-4.6248, -7.6939, -15.7678], [-10.7535, 1.5384, -12.773], [-3.0697, -6.1575, -8.674], [-1.5341, -7.6924, -12.7762], [-9.2298, 0.0, -8.6567], [1.5347, -7.6931, -12.769], [-6.148, 0.0003, -8.6457], [-3.0805, -0.0007, -5.6228], [-3.0835, 0.0013, -8.6069], [-1.5307, -10.7724, -12.7761], [-9.2382, -3.0675, -8.669], [-7.6948, -4.6084, -12.7599], [-7.6938, -4.6327, -15.7855], [1.5377, -10.7715, -12.7684], [-6.1588, -3.0819, -8.6572], [-4.6144, -4.6087, -12.7674], [-4.618, -4.6165, -15.8214], [-3.0886, -3.0935, -5.5923], [-3.1471, -3.154, -8.5641], [-1.5308, -4.6117, -12.7754], [-9.2394, 3.0675, -8.6681], [1.5386, -4.6155, -12.7689], [-6.1602, 3.0829, -8.6563], [-3.0882, 3.0929, -5.5912], [-3.1524, 3.1591, -8.5562], [-7.6781, -1.5322, -12.7719], [0.0025, -9.2358, -8.6555], [-4.598, -1.5229, -12.7625], [3.0668, -9.2362, -8.6511], [-1.4933, -1.5249, -12.7656], [-1.5535, -1.5525, -1.5178], [1.6505, -1.6289, -12.9438], [1.5363, -1.5359, -1.565], [-7.6785, 1.5321, -12.7715], [0.0025, -6.1515, -8.6556], [-4.5992, 1.5237, -12.7643], [3.0675, -6.151, -8.6516], [-1.4955, 1.5289, -12.7717], [-1.5532, 1.5522, -1.5196], [-0.0441, 0.0, -5.5606], [-0.7819, 0.0168, -10.1963], [-0.0022, -3.0841, -5.6162], [0.0036, -3.065, -8.6377], [3.0766, -3.0823, -5.6256], [3.076, -3.0776, -8.6794], [0.1586, -0.0061, 6.2256]]}}, {"defect": "Ru interstitial", "stoichiometric": {"effective formation energy, eV": {"r²SCAN": 6.55, "PBEsol": 6.29, "RPBE": 5.87}, "log10 of its share of the sites at 400 °C": {"r²SCAN": -46.5, "PBEsol": -44.8, "RPBE": -41.6}}, "0.2 at.% more Al": {"effective formation energy, eV": {"r²SCAN": 7.68, "PBEsol": 7.39, "RPBE": 6.94}, "log10 of its share of the sites at 400 °C": {"r²SCAN": -53.4, "PBEsol": -51.2, "RPBE": -47.8}}, "0.2 at.% more Ru": {"effective formation energy, eV": {"r²SCAN": 5.42, "PBEsol": 5.18, "RPBE": 4.79}, "log10 of its share of the sites at 400 °C": {"r²SCAN": -39.7, "PBEsol": -38.4, "RPBE": -35.4}}, "r²SCAN relaxation volume": 26.8, "in r²SCAN": {"parts": [{"part": "Ru interstitial", "neighbours": {"Al": "1 at 2.19, 2 at 2.49", "Ru": "2 at 2.21"}}], "other atoms far off any site, with that distance": [["Al", 0.65]]}}], "doubts": ["Some of these results are doubtful; see the notes after them."], "notes_on_the_results": {"doubts": ["The search found other magnetic states, lower by up to 0.53 eV in r²SCAN, 0.19 eV in PBEsol and 0.26 eV in RPBE. Their energies are used, but their structures weren't relaxed again. r²SCAN tends to overstate metals' magnetism."]}, "run_times": ["r²SCAN relaxation of the crystal, and its stresses in each functional, in our DFT code (5 atoms): 140 s on 16 vCPUs (AMD EPYC).", "r²SCAN relaxation in our DFT code (125 atoms): 15 s on 16 vCPUs (AMD EPYC).", "r²SCAN single point, with a search for lower electronic states, in our DFT code (125 atoms): 204 s on 16 vCPUs (AMD EPYC).", "PBEsol single point, with a search for lower electronic states, in our DFT code, 10 runs (124 to 126 atoms): 15 to 25 s each on one H200.", "RPBE single point, with a search for lower electronic states, in our DFT code, 10 runs (124 to 126 atoms): 14 to 22 s each on one H200.", "r²SCAN vibrations in our DFT code, 8 runs (124 to 126 atoms): 15 to 367 s each on one H200.", "search for forms on a learned potential, 6 runs (124 to 126 atoms): 27 to 174 s each on 16 vCPUs (AMD EPYC, Intel Xeon).", "r²SCAN single points on proposed structures in our DFT code, 6 runs (124 to 126 atoms): 8 to 18 s each on one H200.", "r²SCAN relaxation in our DFT code, 11 runs (124 to 126 atoms): 8 to 13 s each on one H200.", "r²SCAN single point, with a search for lower electronic states, in our DFT code, 9 runs (124 to 126 atoms): 18 to 29 s each on one H200."]}